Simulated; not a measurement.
{"title": "In dissolved in V₂AlC", "series": ["Guests in V₂AlC, between the sites", "Guests in V₂AlC, on the Al site", "Guests in V₂AlC, on the C site", "Guests in V₂AlC, on the V site", "In in conducting carbides, between the sites", "In in conducting carbides, on a metal's site", "In in conducting carbides, on a non-metal's site"], "method": "Plane-wave PAW DFT in our DFT code, in a neutral periodic cell of the ideal crystal, of fixed size, at 0 K, with no zero-point energy or spin–orbit coupling. The learned potential PET-OMat-S 1.0 proposed starting structures, and gives none of the values. r²SCAN relaxed them with quicker settings: a 2×2×2 k-mesh, a smearing of 0.2 eV, coarser grids, larger cores for a host's late metals, and plane waves that fade out around 390 eV. r²SCAN's energies are single points at those structures, on a 6×6×5 mesh (interpolated from a coarser one) with that cutoff at 390 eV and a search for lower electronic and magnetic states, and are extrapolated from a smearing of 0.1 eV to none. PBEsol, RPBE and optB86b-vdW gave single points on the coarse mesh, with spin only where r²SCAN has moments and with those structures stretched to each one's own lattice, and take r²SCAN's correction for the mesh.", "definitions": "A solution energy is that of putting one guest atom in the crystal, and is positive where that costs energy. The guest comes from body-centred tetragonal In. A removed host atom joins its own pure element (body-centred cubic V; face-centred cubic Al; diamond), so energies for different sites aren't for one equilibrium. A relaxation volume is by how much the defect would swell the crystal at a fixed shape (which the bulk modulus also assumes), from the cell's pressure. The strain energy is roughly what that swelling would take off the solution energy, and hasn't been taken off.", "known_errors": "These solution energies haven't been checked against measurements. In tests, a final mesh 1.6 times as dense moved 9 solution energies by 0.03 eV on average (0.9% of their size, and 0.06 eV at most). Cells of twice the size moved 15 solution energies by 0.05 eV on average (1.4% of their size, and 0.19 eV at most). VASP in our DFT code's place moved 9 solution energies by 0.01 eV on average (0.3% of their size, and 0.03 eV at most).", "host": {"name": "V₂AlC", "structure": "layered MAX phase", "space_group": "P6_3/mmc (194)", "r²SCAN lattice constants, Å": [2.886, 2.886, 13.119], "r²SCAN bulk modulus, GPa": 185, "supercell": "128 sites, at least 11.54 Å from their images", "formation energy, eV per atom": {"r²SCAN": -0.62, "PBEsol": -0.58, "RPBE": -0.56, "optB86b-vdW": -0.57}}, "sites": {"on the V site": {"solution energy, eV": {"against pure V": {"r²SCAN": 3.97, "PBEsol": 4.01, "RPBE": 4.02, "optB86b-vdW": 3.99}}, "agreement": "r²SCAN, PBEsol, RPBE and optB86b-vdW put it from 3.97 to 4.02 eV, a spread of 1% of r²SCAN's value.", "in r²SCAN": {"guest's nearest atoms' distances, Å": {"C": [2.33, 2.33, 2.33], "Al": [2.66, 2.66, 2.66], "V": [2.91, 2.91, 2.91, 2.91, 2.91, 2.91]}, "guest's moment, μB": 0.0, "relaxation volume, Å³": 9.7, "those distances in the perfect crystal, Å": {"C": [2.01, 2.01, 2.01]}, "guest's distance from the site, Å": 0.35, "largest move of a host atom, Å": 0.21, "strain energy of the fixed cell, eV": 0.04, "atoms around the guest (x y z from it, Å)": "C -1.51 0.87 -1.55; C 0.00 -1.74 -1.55; C 1.51 0.87 -1.55; Al 0.00 1.83 1.93; Al 1.59 -0.92 1.93; Al -1.58 -0.92 1.93; V 2.88 0.02 -0.38; V 1.46 2.49 -0.38; V -1.46 2.49 -0.37; V -2.88 0.02 -0.37; V -1.43 -2.51 -0.37; V 1.43 -2.51 -0.37; V 1.43 -0.83 -2.61; V 0.00 1.66 -2.61; V -1.44 -0.83 -2.61"}}, "on the Al site": {"solution energy, eV": {"against pure Al": {"r²SCAN": 0.84, "PBEsol": 0.74, "RPBE": 0.93, "optB86b-vdW": 0.84}}, "agreement": "r²SCAN, PBEsol, RPBE and optB86b-vdW put it from 0.74 to 0.93 eV, a spread of 23% of r²SCAN's value.", "in r²SCAN": {"guest's nearest atoms' distances, Å": {"V": [2.76, 2.76, 2.76, 2.76, 2.76, 2.76], "Al": [2.93, 2.93, 2.93, 2.93, 2.93, 2.93]}, "guest's moment, μB": 0.0, "relaxation volume, Å³": 5.8, "those distances in the perfect crystal, Å": {"V": [2.72, 2.72, 2.72, 2.72, 2.72, 2.72], "Al": [2.89, 2.89, 2.89, 2.89, 2.89, 2.89]}, "guest's distance from the site, Å": 0.0, "largest move of a host atom, Å": 0.05, "strain energy of the fixed cell, eV": 0.01, "atoms around the guest (x y z from it, Å)": "V 1.46 0.84 -2.19; V 1.46 0.84 2.19; V 0.00 -1.69 -2.19; V -1.46 0.85 2.19; V 0.00 -1.69 2.19; V -1.46 0.85 -2.19; Al -1.46 -2.54 0.00; Al -2.93 0.01 0.00; Al -1.47 2.54 0.00; Al 1.46 -2.54 0.00; Al 2.93 0.01 0.00; Al 1.47 2.53 0.00"}}, "on the C site": {"solution energy, eV": {"against pure C": {"r²SCAN": 9.16, "PBEsol": 8.96, "RPBE": 8.78, "optB86b-vdW": 8.81}}, "agreement": "r²SCAN, PBEsol, RPBE and optB86b-vdW put it from 8.78 to 9.16 eV, a spread of 4% of r²SCAN's value.", "in r²SCAN": {"guest's nearest atoms' distances, Å": {"V": [2.36, 2.36, 2.37, 2.63, 2.64, 2.64], "Al": [3.0, 3.0, 3.0], "C": [3.05, 3.05, 3.05, 3.05, 3.06, 3.06]}, "guest's moment, μB": 0.0, "relaxation volume, Å³": 26.0, "those distances in the perfect crystal, Å": {"V": [2.01, 2.01, 2.01, 2.01, 2.01, 2.01]}, "guest's distance from the site, Å": 0.83, "largest move of a host atom, Å": 0.68, "strain energy of the fixed cell, eV": 0.26, "atoms around the guest (x y z from it, Å)": "V -2.00 1.17 -0.45; V 0.01 -2.32 -0.45; V 2.01 1.16 -0.45; V -1.49 -0.86 2.00; V 0.00 1.72 2.00; V 1.49 -0.86 2.00; Al -1.48 -0.85 -2.46; Al 1.48 -0.86 -2.46; Al 0.00 1.71 -2.46; C -1.47 -2.53 0.88; C -2.92 -0.01 0.88; C 1.45 2.54 0.88; C 2.93 -0.01 0.88; C -1.45 2.54 0.88; C 1.47 -2.53 0.88; V -2.87 -1.66 -0.25; V 0.00 3.32 -0.25; V 2.88 -1.66 -0.25"}}, "added, as an interstitial": {"solution energy, eV": {"r²SCAN": 4.43, "PBEsol": 4.31, "RPBE": 4.3, "optB86b-vdW": 4.21}, "agreement": "r²SCAN, PBEsol, RPBE and optB86b-vdW put it from 4.21 to 4.43 eV, a spread of 5% of r²SCAN's value.", "in r²SCAN": {"form": "The guest is on a site of Al, 0.01 Å from its centre. An atom of Al (3.3 Å from the guest) lies off the sites, 2.25 Å from an atom of Al.", "guest's nearest atoms' distances, Å": {"V": [2.74, 2.74, 2.77, 2.77, 2.77, 2.77], "Al": [2.91, 2.92, 2.97, 2.97, 3.11, 3.12, 3.26]}, "guest's moment, μB": 0.0, "relaxation volume, Å³": 21.5, "atoms around the guest (x y z from it, Å)": "V 0.00 -1.69 -2.16; V 0.00 -1.69 2.16; V 1.47 0.85 2.19; V -1.47 0.85 -2.19; V 1.47 0.85 -2.19; V -1.47 0.85 2.19; Al -1.45 2.53 0.00; Al 1.45 2.53 0.00; Al -2.97 0.07 0.00; Al 2.97 0.07 0.00; Al 2.05 -2.33 0.00; Al -2.06 -2.35 0.00; Al 0.00 -3.26 0.00", "strain energy of the fixed cell, eV": 0.18}}}, "run_times": ["r²SCAN relaxation of the perfect supercell, in our DFT code (128 atoms): 65 s on 16 vCPUs (AMD EPYC).", "r²SCAN single points at the full cutoff, on the fine mesh with a search for lower electronic states, and on the coarse mesh, in our DFT code (128 atoms): 1,558 s on 16 vCPUs (AMD EPYC).", "single points in PBEsol, RPBE, optB86b-vdW, in our DFT code (128 atoms): 207 s on 8 vCPUs (AMD EPYC).", "relaxations of a reference crystal or molecule in each functional, in our DFT code, 10 runs (1 to 8 atoms): 4 to 51 s each on 8 vCPUs (AMD EPYC, Intel Xeon).", "a search for single sites' forms with the learned potential PET-OMat-S 1.0, which only proposes structures, 3 runs (128 atoms): 51 to 116 s each on 4 vCPUs (AMD EPYC).", "r²SCAN relaxations of one site, in our DFT code, 3 runs (128 atoms): 107 to 115 s each on 8 vCPUs (AMD EPYC 9755).", "r²SCAN single points at the full cutoff, on the fine mesh with a search for lower electronic states, and on the coarse mesh, in our DFT code, 10 runs (128 to 129 atoms): 34 to 64 s each on one H100.", "single points in PBEsol, RPBE, optB86b-vdW, in our DFT code, 4 runs (128 to 129 atoms): 11 to 52 s each on one H100.", "a search for forms and paths with the learned potential PET-OMat-S 1.0, which only proposes structures (129 atoms): 3,184 s on 8 vCPUs (AMD EPYC).", "a stretch of the search for the lowest path, which is many r²SCAN relaxations and elastic bands, in our DFT code (129 atoms): 881 s on one H100."]}